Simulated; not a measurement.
{"formula": "Hf2O(AsO4)2", "space_group": "C2/m", "property": "orbital make-up of the electronic states", "method": {"name": "r²SCAN, with Löwdin's projections of the states", "program": "our DFT code", "known_error": "In our tests on 61 crystals, our DFT code and VASP agreed within 0.05 eV on a centre and 1 point on a share nine times in ten, but another choice of orbitals often changes a share by 10 to 60% of itself, and typically moves a centre by 0.1 eV, or by 0.3 for an early metal's d and 0.7 for a metal's p."}, "notes": ["Our DFT code projects the states on free atoms' orbitals, made orthogonal by Löwdin's method, and our own script averages over energy, so counts and shares are approximate.", "A shell's centre is the mean energy of the middle 80% of its filled states, over all its element's atoms, and its marks are the means around their 10% and 90% points. Its count includes its share of the bonds, so a formally empty shell has one too.", "What a shell has below the lowest energy that is counted, as in the 2s bands of N, O and F, is left out, so its count can be short.", "Energies are from the valence-band top, and states are counted down to −12 eV, or −17 for As 4s. A shell may have gaps between its marks, so its centre is a mean and needn't be a level. Weight in a distant band can pull a mark far out, and the centre too.", "The shares of the highest filled and the lowest empty state are means over any states that are degenerate with them. Those within 0.3 eV can differ, since a flatter band nearby can outweigh that state.", "These states are calculated without spin–orbit coupling, which would split Hf 5d.", "The remaining notes are on the crystal's structure and ground state.", "The gap in r²SCAN is typically 20 to 30% too narrow, by our tests."], "caution": "Some of these results are doubtful; see the notes after them.", "values": {"filled_shells": {"Hf 5d": {"electrons_per_atom": 1.7, "centre_eV": -3.19, "lower_mark_eV": -6.1, "upper_mark_eV": -1.3}, "As 4s": {"electrons_per_atom": 0.5, "centre_eV": -8.33, "lower_mark_eV": -9.0, "upper_mark_eV": -7.4}, "As 4p": {"electrons_per_atom": 1.1, "centre_eV": -4.65, "lower_mark_eV": -5.7, "upper_mark_eV": -2.3}, "O 2p": {"electrons_per_atom": 5.0, "centre_eV": -2.23, "lower_mark_eV": -5.6, "upper_mark_eV": -0.5}}, "shares_within_0.3_eV_of_the_valence_band_top_percent": {"O 2p": 98, "Hf 5d": 1, "the rest": 1}, "shares_within_0.3_eV_of_the_conduction_band_bottom_percent": {"As 4s": 29, "O 2p": 18, "Hf 5d": 6, "As 4p": 1, "the rest": 45}, "shares_of_the_highest_filled_state_percent": {"O 2p": 99, "the rest": 1}, "shares_of_the_lowest_empty_state_percent": {"As 4s": 27, "O 2p": 15, "Hf 5d": 2, "As 4p": 1, "the rest": 55}}, "structure": {"cell": {"a": 13.953, "b": 6.828, "c": 10.357, "beta": 132.37}, "sites": [["Hf", "4i", 0.0448, 0, 0.3603], ["Hf", "4i", 0.1496, 0, 0.0937], ["As", "4i", 0.2513, 0, 0.8386], ["As", "4i", 0.3736, 0, 0.5437], ["O", "4i", 0.0421, 0, 0.1569], ["O", "4i", 0.1113, 0, 0.6242], ["O", "4i", 0.168, 0, 0.9058], ["O", "4i", 0.2446, 0, 0.5271], ["O", "4i", 0.3222, 0, 0.3429], ["O", "8j", 0.0363, 0.2998, 0.3498], ["O", "8j", 0.1588, 0.3012, 0.0952]], "relaxed_in": "r²SCAN", "starting_structure": "a guess, made by putting other elements into another crystal's structure, and relaxing or resizing it with learned potentials"}, "ground_state": {"method": "r²SCAN", "program": "our DFT code", "energy_above_hull_meV_per_atom": 0, "magnetic_order": "none"}, "notes_on_the_results": {"notes": ["The rest of the states lies in shells that aren't named, such as most elements' outer s, or in no orbital, as between the atoms. At the conduction-band bottom it is so large that the named shells are a poor description. Most metals' empty p shells aren't projected on, so their neighbours' counts and shares take in part of that weight."]}, "run_times": {"this_property": ["Our DFT code, r²SCAN single point with density of states (26 atoms, 5×5×5 k-mesh, 10×10×10 k-mesh for the density of states): 1.8 min on 16 vCPUs (AMD EPYC)."]}}